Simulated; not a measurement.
{"formula": "Sc2Ti3Sn4", "space_group": "P2_1/c", "property": "magnetic ground state among collinear orders", "method": {"name": "r²SCAN", "program": "dft", "known_error": "On metals with no moment on V to Ni or in an f shell in our tests, it told rightly whether a magnet has a net moment or is an antiferromagnet in 4 of 7, gave moments to 7 of 18 that have no magnetic order, and made weak magnets' moments several times too large. Its competing phases and elements may have used any of our builds. Put on one zero, their energies agreed within 0.13 meV per atom in nine of ten, but about one magnetic run in fifty ended in another state."}, "notes": ["The moments are spins alone, and a site's is that within a sphere whose radius is about 0.4 of its atom's shortest bond.", "A label such as Ti1 counts that element's sites, in the structure's order.", "The values with spin–orbit coupling rest on a further run, with no atom moved and the spins started along c. All the others leave it out.", "The polarisation is averaged over about 0.1 eV.", "r²SCAN can give a metal moments that are too large, or that the real one lacks, and can choose the wrong order."], "caution": "Some of these results are doubtful; see the notes after them.", "values": {"magnetic_order": "ferromagnetic", "kind_of_order_is_decided_in_this_method": true, "net_moment_μB_per_formula_unit": 2.46, "magnetisation_T": 0.15, "site_moments_μB": {"Sc": 0.12, "Ti1": 0.63, "Ti2": 0.54, "Sn1": -0.04, "Sn2": -0.04}, "spin_polarisation_at_fermi_level_percent": 15, "with_spin_orbit": {"sizes_of_spin_moments_μB": {"Ti": 0.55}, "net_spin_moment_μB_per_formula_unit": 2.37}, "without_it_on_the_same_k_points": {"sizes_of_spin_moments_μB": {"Ti": 0.55}, "net_spin_moment_μB_per_formula_unit": 2.36}, "list_of_orders": [{"order": "parallel spins", "energy_meV_per_magnetic_atom": 0}, {"order": "spins opposed in 1/4 of the Ti1–Ti2 pairs at 3.25 Å and none of the Ti2–Ti2 pairs at 4.86 Å", "energy_meV_per_magnetic_atom": 18.3}, {"order": "spins opposed in none of the Ti1–Ti2 pairs at 3.25 Å and all of the Ti2–Ti2 pairs at 4.86 Å (0.3 to 0.6 μB on Ti)", "energy_meV_per_magnetic_atom": 19.7}]}, "structure": {"cell": {"a": 7.47, "b": 7.46, "c": 7.308, "beta": 110.88}, "sites": [["Sc", "4e", 0.3132, 0.1727, 0.4505], ["Ti", "2a", 0, 0, 0], ["Ti", "4e", 0.2478, 0.6696, 0.2574], ["Sn", "4e", 0.0134, 0.1394, 0.6434], ["Sn", "4e", 0.4157, 0.5369, 0.6588]], "relaxed_in": "r²SCAN", "starting_structure": "a guess, made by putting other elements into another crystal's structure, and relaxing or resizing it with learned potentials"}, "ground_state": {"method": "r²SCAN", "program": "dft", "energy_above_hull_meV_per_atom": 0}, "notes_on_the_results": {"notes": ["By their coarse meshes of k-points, the list's energies can be several meV off.", "This is the lowest state found from 11 collinear starts. The list's distances and energies, per Ti, are from rougher runs with fewer k-points, on the structure relaxed from parallel spins. With the two compared states relaxed and with the full k-points, the best other state lies 16.4 meV per Ti higher. The list leaves out further states, from +20 up."]}}